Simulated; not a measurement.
{"material": "P6₃mc ZnO(11-20) on P6₃/mmc Na₃As(0001)", "family": "junctions of semiconductors and insulators", "design": {"substrate": "Na3As", "film": "ZnO", "fit": 1}, "method": "One abrupt interface between two stoichiometric slabs in vacuum, at 0 K, with the film strained to the substrate. Indices are on the axes of each space group's standard setting. Each crystal was relaxed beforehand in r²SCAN+rVV10 in VASP. The learned potential PET-MAD ranked its faces and endings, and with D3 chose the arrangement, and but for magnetic metals and some other magnets set the film's thinning and inner displacements and each slab's far face, which DFT holds as they are. r²SCAN+rVV10 in our DFT code (PAW, 480 eV, dipole correction) relaxed up to 6 Å on each side of the interface, and the same atoms of each slab alone, for up to three pairs of endings. The values are those of the pair with the highest work of separation less the cost of its two cuts, which is the potential's less what the bare slabs gain in DFT. Band edges are those of the unstrained bulk crystals in HSE06, plus any spin–orbit shift from r²SCAN in VASP, lined up by the atoms' potentials in each slab's middle, and followed to the interface along any field there.", "check_against_measurements": {"summary": "The valence offsets were compared with published measurements on 103 pairs, whatever face was measured, and the conduction offsets on 40, many of them derived from measured gaps. They were 0.91 and 0.93 eV off (root mean square). Half of the valence offsets were within 0.38 eV, but 19 missed by over 1 eV, and the worst by 3.9 eV. Sorted afterwards, those with a face that is said to be made neutral by a partly filled plane, or with a warning of a field, did no better than predicting no change, and those with a gap of over 6 eV were about 1.2 eV off. The work and the dipole are unchecked. About a fifth of the library was added after this comparison: most of its magnets, ordered alloys and semimetals, every crystal of over 24 atoms, and those with Pr, Nd or a noble gas.", "properties": {"valence offset": {"bar": "missed, with a mean error in a change of 0.92 eV, against a bar of 0.35 and 1.76 for predicting no change", "least_change_taken_as_resolved": "0.95 eV"}, "conduction offset": {"bar": "missed, with a mean error in a change of 0.70 eV, against a bar of 0.35 and 1.42 for predicting no change", "least_change_taken_as_resolved": "0.95 eV"}}}, "warnings": ["Nothing tests how far the two crystals would react in time, or whether this interface could be grown. Other faces, endings or oxygen contents can give very different values."], "caution": "Some of these results are doubtful; see the notes after them.", "substrate": {"formula": "Na3As", "space_group": "P6_3/mmc", "lattice_lengths_A": [5.011, 5.011, 8.929], "face": "(0001)", "cells_in_the_ending": 1, "outer_planes_before_relaxing": "Na, NaAs at 1.5 Å", "on_the_relaxed_bare_face": "each element's outermost atom lies at a depth of 0.0 Å for Na and 1.4 Å for As", "hse06_gap_eV": 0.72, "r2scan_rvv10_gap_without_spin_orbit_coupling_eV": 0.69, "spin_orbit_coupling_included": true, "bare_ionisation_energy_eV": 2.89, "bare_electron_affinity_eV": 2.17}, "film": {"formula": "ZnO", "space_group": "P6_3mc", "lattice_lengths_A": [3.232, 3.232, 5.202], "face": "(11-20)", "cells_in_the_ending": 1, "outer_planes_before_relaxing": "Zn₂O₂, Zn₂O₂ at 1.6 Å", "on_the_relaxed_bare_face": "each element's outermost atom lies at a depth of 0.0 Å for O and 0.3 Å for Zn", "note": "The lattice lengths are the unstrained crystal's, and the bare levels the strained film's.", "hse06_gap_eV": 2.52, "r2scan_rvv10_gap_without_spin_orbit_coupling_eV": 1.19, "spin_orbit_coupling_included": true, "bare_ionisation_energy_eV": 7.19, "bare_electron_affinity_eV": 4.67}, "fit": "3 cells of ZnO(11-20) on 4 of Na₃As(0001), with [0001] along [11-20], in 87.0 Å² and 248 atoms; the film is strained by +3.4% and −3.7% in the plane and −0.1% along its normal", "values": {"valence_offset_eV": -2.36, "conduction_offset_eV": -0.56, "work_of_separation_J_per_m2": 1.04, "shortest_distance_across_A": 2.16, "interface_dipole_eV": 1.93, "alignment": "staggered (type II), with the lower conduction edge in ZnO and the higher valence edge in Na₃As"}, "standard_errors": {"valence_offset_eV": 0.2, "conduction_offset_eV": 0.2, "interface_dipole_eV": 0.2}, "definitions": {"valence_offset_eV": "The film's valence edge less the substrate's.", "conduction_offset_eV": "The film's conduction edge less the substrate's.", "work_of_separation_J_per_m2": "The energy to part the interface into two relaxed slabs, with the film still strained.", "shortest_distance_across_A": "The shortest distance between an atom of the substrate and one of the film.", "interface_dipole_eV": "How far joining raises the film's levels against the substrate's, from where a common vacuum level puts them.", "standard_errors": "Rough allowances for tied endings, a field in a slab, charge in r²SCAN's bands or a semimetal's gap on the k-mesh. They aren't statistical, and leave out the method's own error."}, "search": ["the learned potential PET-MAD, with D3's dispersion, relaxed 32 placings, and has a work of separation of 1.18 J/m² for this one", "Na₃As ends, before relaxing and in one cell of its face, in Na, NaAs at 1.5 Å", "ZnO ends, before relaxing and in one cell of its face, in Zn₂O₂, Zn₂O₂ at 1.6 Å"], "other_endings": [], "bonding": "shortest distance across 2.16 Å (O–Na, the film's atom first); contacts within 1.17 times their covalent radii and 0.7 Å of both atoms' shortest: O–Na 10.3 per nm² at 2.16–2.50 Å, Zn–As 2.3 per nm² at 2.31–2.54 Å, Zn–Na 4.6 per nm² at 2.70–3.01 Å", "structure": {"cell_A": [[5.011, 0.0, 0.0], [0.0, 17.358, 0.0], [0.0, 0.0, 57.6]], "symbols": "Na Na As Na Na Na As Na Na Na As Na Na Na As Na Na Na As Na Na Na As Na Na Na As Na Na Na As Na Na Na As Na Na Na As Na Na Na As Na Na Na As Na Na Na As Na Na Na As Na Na Na As Na Na Na As Na Na Na As Na Na Na As Na Na Na As Na Na Na As Na Zn Zn O O Zn Zn O O Zn Zn O O Zn Zn O O Zn Zn O O Zn Zn O O Zn Zn O O Zn Zn O O Zn Zn O O Zn Zn O O Zn Zn O O Zn Zn O O Zn Zn O O Zn Zn O O Zn Zn O O Zn Zn O O Zn Zn O O Zn Zn O O Zn Zn O O Zn Zn O O Zn Zn O O Zn Zn O O Zn Zn O O Zn Zn O O Zn Zn O O Zn Zn O O Zn Zn O O Zn Zn O O Zn Zn O O Zn Zn O O Zn Zn O O Zn Zn O O Zn Zn O O Zn Zn O O Zn Zn O O Zn Zn O O Zn Zn O O Zn Zn O O Zn Zn O O Zn Zn O O Zn Zn O O Zn Zn O O", "substrate_atoms": 80, "positions_from_the_learned_potential_A": [[0.0, 2.89, 7.09], [0.0, 17.36, 8.6], [2.51, 1.44, 8.52], [5.0, 2.89, 10.09], [2.49, 1.44, 11.5], [0.0, 0.0, 13.02], [-0.0, 2.89, 13.02], [2.51, 1.45, 14.53], [-0.0, 2.89, 15.98], [0.0, 0.0, 17.49], [2.51, 1.45, 17.49], [-0.0, 2.89, 19.0], [2.51, 1.45, 20.44], [0.0, 0.0, 21.95], [-0.0, 2.89, 21.95], [2.56, 1.63, 23.62], [0.06, 2.91, 25.4], [0.17, 0.09, 27.14], [2.7, 1.56, 26.74], [4.9, 2.76, 28.8], [2.51, 7.23, 7.09], [2.51, 4.34, 8.6], [0.0, 5.78, 8.52], [2.5, 7.23, 10.09], [5.0, 5.78, 11.5], [2.51, 4.34, 13.02], [2.51, 7.23, 13.02], [-0.0, 5.79, 14.53], [2.51, 7.23, 15.98], [2.51, 4.34, 17.49], [-0.0, 5.79, 17.49], [2.51, 7.23, 19.0], [-0.0, 5.79, 20.44], [2.51, 4.34, 21.95], [2.51, 7.23, 21.95], [4.96, 5.69, 23.36], [2.43, 7.14, 25.05], [2.5, 4.41, 27.11], [4.96, 5.83, 26.12], [2.21, 8.52, 28.44], [0.0, 11.57, 7.09], [0.0, 8.68, 8.6], [2.51, 10.12, 8.52], [5.0, 11.57, 10.09], [2.49, 10.12, 11.5], [-0.0, 8.68, 13.02], [-0.0, 11.57, 13.02], [2.51, 10.13, 14.53], [-0.0, 11.57, 15.98], [-0.0, 8.68, 17.49], [2.51, 10.13, 17.49], [-0.0, 11.57, 19.0], [2.51, 10.13, 20.44], [-0.0, 8.68, 21.95], [-0.0, 11.57, 21.95], [2.47, 10.03, 23.39], [4.98, 11.49, 24.77], [4.88, 8.78, 26.33], [2.4, 10.37, 26.24], [0.01, 12.01, 27.55], [2.51, 15.91, 7.09], [2.51, 13.02, 8.6], [0.0, 14.46, 8.52], [2.5, 15.91, 10.09], [5.0, 14.46, 11.5], [2.51, 13.02, 13.02], [2.51, 15.91, 13.02], [5.01, 14.46, 14.53], [2.51, 15.91, 15.98], [2.51, 13.02, 17.49], [5.01, 14.46, 17.49], [2.51, 15.91, 19.0], [5.01, 14.46, 20.44], [2.51, 13.02, 21.95], [2.51, 15.91, 21.95], [0.04, 14.64, 23.44], [2.62, 16.28, 25.17], [2.5, 13.16, 25.56], [0.02, 14.58, 26.28], [2.52, 14.84, 27.95], [0.1, 7.53, 50.26], [2.6, 3.23, 50.26], [3.27, 7.29, 50.51], [0.77, 3.48, 50.51], [0.21, 4.46, 48.94], [2.72, 6.3, 48.94], [3.25, 4.42, 48.88], [0.74, 6.34, 48.88], [0.21, 7.33, 47.26], [2.71, 3.42, 47.26], [3.24, 7.31, 47.29], [0.73, 3.44, 47.29], [0.21, 4.42, 45.67], [2.72, 6.33, 45.67], [3.25, 4.43, 45.67], [0.74, 6.32, 45.67], [0.21, 7.32, 44.06], [2.72, 3.44, 44.06], [3.25, 7.32, 44.06], [0.74, 3.43, 44.06], [0.21, 4.42, 42.44], [2.72, 6.33, 42.44], [3.25, 4.43, 42.44], [0.74, 6.32, 42.44], [0.21, 7.32, 40.83], [2.72, 3.44, 40.83], [3.25, 7.32, 40.83], [0.74, 3.43, 40.83], [0.21, 4.42, 39.21], [2.72, 6.33, 39.21], [3.25, 4.43, 39.21], [0.74, 6.32, 39.21], [0.21, 7.32, 37.6], [2.72, 3.44, 37.6], [3.25, 7.32, 37.6], [0.74, 3.43, 37.6], [0.21, 4.42, 35.98], [2.72, 6.33, 35.98], [3.25, 4.43, 35.98], [0.74, 6.32, 35.98], [0.21, 7.26, 34.37], [2.73, 3.41, 34.36], [3.24, 7.31, 34.36], [0.74, 3.44, 34.34], [0.24, 4.29, 32.62], [2.7, 6.19, 32.88], [3.26, 4.35, 32.67], [0.72, 6.23, 32.77], [0.13, 7.3, 31.26], [2.74, 3.42, 30.97], [3.19, 7.26, 31.25], [0.79, 3.39, 30.99], [4.75, 5.74, 28.43], [2.39, 6.0, 29.99], [3.4, 4.6, 29.35], [0.82, 6.89, 29.49], [0.1, 1.75, 50.26], [2.6, 14.8, 50.26], [3.27, 1.5, 50.51], [0.77, 15.05, 50.51], [0.21, 16.03, 48.94], [2.72, 0.51, 48.94], [3.25, 15.99, 48.88], [0.74, 0.55, 48.88], [0.21, 1.55, 47.26], [2.71, 14.99, 47.26], [3.24, 1.53, 47.29], [0.73, 15.01, 47.29], [0.21, 16.0, 45.67], [2.72, 0.54, 45.67], [3.25, 16.0, 45.67], [0.74, 0.54, 45.67], [0.21, 1.53, 44.06], [2.72, 15.01, 44.06], [3.25, 1.54, 44.06], [0.74, 15.0, 44.06], [0.21, 16.0, 42.44], [2.72, 0.54, 42.44], [3.25, 16.0, 42.44], [0.74, 0.54, 42.44], [0.21, 1.53, 40.83], [2.72, 15.01, 40.83], [3.25, 1.54, 40.83], [0.74, 15.0, 40.83], [0.21, 16.0, 39.21], [2.72, 0.54, 39.21], [3.25, 16.0, 39.21], [0.74, 0.54, 39.21], [0.21, 1.53, 37.6], [2.72, 15.01, 37.6], [3.25, 1.54, 37.6], [0.74, 15.0, 37.6], [0.21, 16.0, 35.98], [2.72, 0.54, 35.98], [3.25, 16.0, 35.98], [0.74, 0.54, 35.98], [0.22, 1.54, 34.38], [2.71, 15.05, 34.37], [3.24, 1.51, 34.32], [0.73, 15.01, 34.36], [0.17, 16.04, 32.81], [2.73, 0.61, 32.62], [3.21, 16.03, 32.74], [0.75, 0.54, 32.74], [0.23, 1.52, 31.14], [2.62, 15.08, 31.13], [3.24, 1.53, 30.92], [0.65, 15.02, 31.14], [4.97, 16.23, 29.82], [2.58, 0.64, 29.14], [3.1, 16.12, 29.58], [0.62, 0.59, 29.44], [0.1, 13.32, 50.26], [2.6, 9.01, 50.26], [3.27, 13.07, 50.51], [0.77, 9.26, 50.51], [0.21, 10.24, 48.94], [2.72, 12.09, 48.94], [3.25, 10.21, 48.88], [0.74, 12.13, 48.88], [0.21, 13.12, 47.26], [2.71, 9.21, 47.26], [3.24, 13.1, 47.29], [0.73, 9.23, 47.29], [0.21, 10.21, 45.67], [2.72, 12.11, 45.67], [3.25, 10.22, 45.67], [0.74, 12.11, 45.67], [0.21, 13.1, 44.06], [2.72, 9.22, 44.06], [3.25, 13.11, 44.06], [0.74, 9.21, 44.06], [0.21, 10.21, 42.44], [2.72, 12.11, 42.44], [3.25, 10.22, 42.44], [0.74, 12.11, 42.44], [0.21, 13.1, 40.83], [2.72, 9.22, 40.83], [3.25, 13.11, 40.83], [0.74, 9.21, 40.83], [0.21, 10.21, 39.21], [2.72, 12.11, 39.21], [3.25, 10.22, 39.21], [0.74, 12.11, 39.21], [0.21, 13.1, 37.6], [2.72, 9.22, 37.6], [3.25, 13.11, 37.6], [0.74, 9.21, 37.6], [0.21, 10.21, 35.98], [2.72, 12.11, 35.98], [3.25, 10.22, 35.98], [0.74, 12.11, 35.98], [0.19, 13.14, 34.42], [2.7, 9.18, 34.44], [3.23, 13.15, 34.37], [0.73, 9.16, 34.42], [0.16, 10.28, 32.96], [2.66, 12.17, 32.8], [3.2, 10.28, 32.86], [0.68, 12.15, 32.76], [0.1, 13.17, 31.17], [2.65, 9.11, 31.41], [3.13, 13.13, 31.09], [0.7, 9.18, 31.38], [5.01, 10.34, 30.09], [2.5, 11.82, 29.82], [3.18, 10.06, 29.76], [0.63, 12.05, 29.64]], "relaxed_positions_A": [[0.0, 2.89, 7.09], [0.0, 17.36, 8.6], [2.51, 1.44, 8.52], [5.0, 2.89, 10.09], [2.49, 1.44, 11.5], [0.0, 0.0, 13.02], [0.0, 2.89, 13.02], [2.51, 1.45, 14.53], [0.0, 2.89, 15.98], [0.0, 0.0, 17.49], [2.51, 1.45, 17.49], [0.0, 2.89, 19.0], [2.51, 1.45, 20.44], [0.0, 0.0, 21.95], [0.0, 2.89, 21.95], [2.55, 1.61, 23.57], [0.05, 2.89, 25.35], [0.17, 0.08, 27.13], [2.69, 1.55, 26.75], [4.91, 2.75, 28.77], [2.51, 7.23, 7.09], [2.51, 4.34, 8.6], [0.0, 5.78, 8.52], [2.5, 7.23, 10.09], [5.0, 5.78, 11.5], [2.51, 4.34, 13.02], [2.51, 7.23, 13.02], [0.0, 5.79, 14.53], [2.51, 7.23, 15.98], [2.51, 4.34, 17.49], [0.0, 5.79, 17.49], [2.51, 7.23, 19.0], [0.0, 5.79, 20.44], [2.51, 4.34, 21.95], [2.51, 7.23, 21.95], [4.97, 5.7, 23.35], [2.45, 7.12, 25.04], [2.5, 4.39, 27.13], [4.97, 5.82, 26.15], [2.22, 8.49, 28.43], [0.0, 11.57, 7.09], [0.0, 8.68, 8.6], [2.51, 10.12, 8.52], [5.0, 11.57, 10.09], [2.49, 10.12, 11.5], [0.0, 8.68, 13.02], [0.0, 11.57, 13.02], [2.51, 10.13, 14.53], [0.0, 11.57, 15.98], [0.0, 8.68, 17.49], [2.51, 10.13, 17.49], [0.0, 11.57, 19.0], [2.51, 10.13, 20.44], [0.0, 8.68, 21.95], [0.0, 11.57, 21.95], [2.48, 10.03, 23.38], [4.99, 11.5, 24.77], [4.89, 8.77, 26.32], [2.41, 10.36, 26.25], [0.04, 12.03, 27.55], [2.51, 15.91, 7.09], [2.51, 13.02, 8.6], [0.0, 14.46, 8.52], [2.5, 15.91, 10.09], [5.0, 14.46, 11.5], [2.51, 13.02, 13.02], [2.51, 15.91, 13.02], [5.01, 14.46, 14.53], [2.51, 15.91, 15.98], [2.51, 13.02, 17.49], [5.01, 14.46, 17.49], [2.51, 15.91, 19.0], [5.01, 14.46, 20.44], [2.51, 13.02, 21.95], [2.51, 15.91, 21.95], [0.04, 14.64, 23.43], [2.62, 16.27, 25.12], [2.52, 13.16, 25.56], [0.04, 14.61, 26.3], [2.55, 14.9, 27.91], [0.07, 7.53, 50.28], [2.57, 3.22, 50.28], [3.24, 7.28, 50.53], [0.74, 3.47, 50.53], [0.18, 4.45, 48.96], [2.69, 6.3, 48.96], [3.22, 4.42, 48.9], [0.72, 6.33, 48.9], [0.18, 7.33, 47.28], [2.68, 3.42, 47.28], [3.21, 7.31, 47.31], [0.71, 3.44, 47.31], [0.19, 4.42, 45.69], [2.69, 6.32, 45.69], [3.22, 4.43, 45.69], [0.72, 6.32, 45.69], [0.19, 7.31, 44.08], [2.69, 3.43, 44.08], [3.22, 7.32, 44.08], [0.72, 3.42, 44.08], [0.19, 4.42, 42.46], [2.69, 6.32, 42.46], [3.22, 4.43, 42.46], [0.72, 6.32, 42.46], [0.19, 7.31, 40.85], [2.69, 3.43, 40.85], [3.22, 7.32, 40.85], [0.72, 3.42, 40.85], [0.19, 4.42, 39.23], [2.69, 6.32, 39.23], [3.22, 4.43, 39.23], [0.72, 6.32, 39.23], [0.19, 7.31, 37.62], [2.69, 3.43, 37.62], [3.22, 7.32, 37.62], [0.72, 3.42, 37.62], [0.19, 4.42, 36.0], [2.69, 6.32, 36.0], [3.22, 4.43, 36.0], [0.72, 6.32, 36.0], [0.19, 7.26, 34.38], [2.71, 3.4, 34.36], [3.23, 7.31, 34.39], [0.72, 3.43, 34.37], [0.23, 4.28, 32.62], [2.69, 6.18, 32.9], [3.25, 4.33, 32.7], [0.72, 6.22, 32.8], [0.12, 7.29, 31.28], [2.76, 3.4, 30.97], [3.18, 7.24, 31.28], [0.8, 3.38, 31.02], [4.75, 5.74, 28.45], [2.38, 5.98, 30.01], [3.41, 4.58, 29.39], [0.83, 6.89, 29.52], [0.07, 1.74, 50.28], [2.57, 14.8, 50.28], [3.24, 1.5, 50.53], [0.74, 15.04, 50.53], [0.18, 16.02, 48.96], [2.69, 0.51, 48.96], [3.22, 15.99, 48.9], [0.72, 0.55, 48.9], [0.18, 1.54, 47.28], [2.68, 14.99, 47.28], [3.21, 1.52, 47.31], [0.71, 15.01, 47.31], [0.19, 15.99, 45.69], [2.69, 0.54, 45.69], [3.22, 16.0, 45.69], [0.72, 0.53, 45.69], [0.19, 1.53, 44.08], [2.69, 15.0, 44.08], [3.22, 1.53, 44.08], [0.72, 15.0, 44.08], [0.19, 15.99, 42.46], [2.69, 0.54, 42.46], [3.22, 16.0, 42.46], [0.72, 0.53, 42.46], [0.19, 1.53, 40.85], [2.69, 15.0, 40.85], [3.22, 1.53, 40.85], [0.72, 15.0, 40.85], [0.19, 15.99, 39.23], [2.69, 0.54, 39.23], [3.22, 16.0, 39.23], [0.72, 0.53, 39.23], [0.19, 1.53, 37.62], [2.69, 15.0, 37.62], [3.22, 1.53, 37.62], [0.72, 15.0, 37.62], [0.19, 15.99, 36.0], [2.69, 0.54, 36.0], [3.22, 16.0, 36.0], [0.72, 0.53, 36.0], [0.2, 1.53, 34.38], [2.69, 15.05, 34.38], [3.22, 1.5, 34.34], [0.71, 15.01, 34.39], [0.16, 16.02, 32.81], [2.73, 0.6, 32.62], [3.2, 16.02, 32.76], [0.74, 0.53, 32.77], [0.24, 1.5, 31.14], [2.62, 15.06, 31.13], [3.25, 1.52, 30.95], [0.64, 15.01, 31.17], [4.99, 16.2, 29.8], [2.59, 0.64, 29.12], [3.11, 16.12, 29.61], [0.64, 0.57, 29.45], [0.07, 13.31, 50.28], [2.57, 9.01, 50.28], [3.24, 13.07, 50.53], [0.74, 9.26, 50.53], [0.18, 10.24, 48.96], [2.69, 12.08, 48.96], [3.22, 10.2, 48.9], [0.72, 12.12, 48.9], [0.18, 13.11, 47.28], [2.68, 9.2, 47.28], [3.21, 13.1, 47.31], [0.71, 9.22, 47.31], [0.19, 10.21, 45.69], [2.69, 12.11, 45.69], [3.22, 10.21, 45.69], [0.72, 12.1, 45.69], [0.19, 13.1, 44.08], [2.69, 9.22, 44.08], [3.22, 13.11, 44.08], [0.72, 9.21, 44.08], [0.19, 10.21, 42.46], [2.69, 12.11, 42.46], [3.22, 10.21, 42.46], [0.72, 12.1, 42.46], [0.19, 13.1, 40.85], [2.69, 9.22, 40.85], [3.22, 13.11, 40.85], [0.72, 9.21, 40.85], [0.19, 10.21, 39.23], [2.69, 12.11, 39.23], [3.22, 10.21, 39.23], [0.72, 12.1, 39.23], [0.19, 13.1, 37.62], [2.69, 9.22, 37.62], [3.22, 13.11, 37.62], [0.72, 9.21, 37.62], [0.19, 10.21, 36.0], [2.69, 12.11, 36.0], [3.22, 10.21, 36.0], [0.72, 12.1, 36.0], [0.17, 13.13, 34.42], [2.68, 9.18, 34.44], [3.2, 13.14, 34.4], [0.71, 9.16, 34.44], [0.15, 10.28, 32.97], [2.65, 12.17, 32.79], [3.19, 10.27, 32.89], [0.67, 12.15, 32.78], [0.1, 13.16, 31.15], [2.64, 9.1, 31.42], [3.13, 13.11, 31.09], [0.68, 9.18, 31.42], [5.0, 10.29, 30.07], [2.51, 11.81, 29.77], [3.17, 10.02, 29.77], [0.63, 12.01, 29.66]], "largest_force_eV_per_A": 0.023}, "notes_on_the_results": {"warnings": ["In r²SCAN's narrower gaps the two crystals' bands overlap, so charge that passes between them may make the offsets too small.", "The joined cell has rearranged, moving an atom of Na in Na₃As by 1.4 Å and an atom of Zn in ZnO by 1.8 Å, and another search could end elsewhere."]}, "run_times": ["structure search with the learned potential PET-MAD and D3 (248 atoms): 669 s on 16 vCPUs (AMD EPYC).", "r²SCAN+rVV10 potentials and edges of a bulk crystal in our DFT code, 2 runs (4 to 8 atoms): 4 to 5 s each on 16 vCPUs (AMD EPYC).", "HSE06 band edges of a bulk crystal in our DFT code, 2 runs (4 to 8 atoms): 8 to 13 s each on 16 vCPUs (Intel Xeon).", "r²SCAN+rVV10 relaxation of a slab in our DFT code, 3 runs (80 to 248 atoms): 77 to 1,990 s each on 16 vCPUs (Intel Xeon).", "r²SCAN+rVV10 single point of a slab in our DFT code, 3 runs (80 to 248 atoms): 56 to 791 s each on 16 vCPUs (Intel Xeon)."]}